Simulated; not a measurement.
{"material": "C2/c Nb₂O₅(100) on R-3 CaPdF₆(01-12)", "family": "junctions of semiconductors and insulators", "design": {"substrate": "CaPdF6", "film": "Nb2O5", "fit": 1}, "method": "One abrupt interface between two stoichiometric slabs in vacuum, at 0 K, with the film strained to the substrate. Indices are on the axes of each space group's standard setting. Each crystal was relaxed beforehand in r²SCAN+rVV10 in VASP. The learned potential PET-MAD ranked its faces and endings, and with D3 chose the arrangement, and but for magnetic metals and some other magnets set the film's thinning and inner displacements and each slab's far face, which DFT holds as they are. r²SCAN+rVV10 in our DFT code (PAW, 480 eV, dipole correction) relaxed up to 6 Å on each side of the interface, and the same atoms of each slab alone, for up to three pairs of endings. The values are those of the pair with the highest work of separation less the cost of its two cuts, which is the potential's less what the bare slabs gain in DFT. Band edges are those of the unstrained bulk crystals in HSE06, plus any spin–orbit shift from r²SCAN in VASP, lined up by the atoms' potentials in each slab's middle, and followed to the interface along any field there.", "check_against_measurements": {"summary": "The valence offsets were compared with published measurements on 103 pairs, whatever face was measured, and the conduction offsets on 40, many of them derived from measured gaps. They were 0.91 and 0.93 eV off (root mean square). Half of the valence offsets were within 0.38 eV, but 19 missed by over 1 eV, and the worst by 3.9 eV. Sorted afterwards, those with a face that is said to be made neutral by a partly filled plane, or with a warning of a field, did no better than predicting no change, and those with a gap of over 6 eV were about 1.2 eV off. The work and the dipole are unchecked. About a fifth of the library was added after this comparison: most of its magnets, ordered alloys and semimetals, every crystal of over 24 atoms, and those with Pr, Nd or a noble gas.", "properties": {"valence offset": {"bar": "missed, with a mean error in a change of 0.92 eV, against a bar of 0.35 and 1.76 for predicting no change", "least_change_taken_as_resolved": "0.95 eV"}, "conduction offset": {"bar": "missed, with a mean error in a change of 0.70 eV, against a bar of 0.35 and 1.42 for predicting no change", "least_change_taken_as_resolved": "0.95 eV"}}}, "known_limit": "Our DFT code often warns that a k-mesh, which is shifted off Γ, lacks the crystal's symmetry. For 107 bulk crystals with that warning, the HSE06 gaps were within 0.1 eV of VASP's. Its effect on the slabs is untested.", "warnings": ["Nothing tests how far the two crystals would react in time, or whether this interface could be grown. Other faces, endings or oxygen contents can give very different values."], "caution": "Some of these results are doubtful; see the notes after them.", "substrate": {"formula": "CaPdF6", "space_group": "R-3", "lattice_lengths_A": [5.058, 5.058, 14.7], "face": "(01-12)", "cells_in_the_ending": 1, "outer_planes_before_relaxing": "F, F₂ at 1.0 Å, CaPd at 1.7 Å, F₂ at 2.3 Å", "on_the_relaxed_bare_face": "each element's outermost atom lies at a depth of 0.0 Å for F, 1.6 Å for Pd and 1.7 Å for Ca", "hse06_gap_eV": 4.43, "r2scan_rvv10_gap_without_spin_orbit_coupling_eV": 2.65, "spin_orbit_coupling_included": true, "bare_ionisation_energy_eV": 10.47, "bare_electron_affinity_eV": 6.03}, "film": {"formula": "Nb2O5", "space_group": "C2/c", "lattice_lengths_A": [12.77, 4.868, 5.545], "face": "(100)", "cells_in_the_ending": 1, "outer_planes_before_relaxing": "O₂, Nb₂ at 0.8 Å, O₂ at 1.2 Å, O₂ at 2.5 Å", "on_the_relaxed_bare_face": "each element's outermost atom lies at a depth of 0.0 Å for O and 0.7 Å for Nb", "note": "The lattice lengths are the unstrained crystal's, and the bare levels the strained film's.", "hse06_gap_eV": 4.11, "r2scan_rvv10_gap_without_spin_orbit_coupling_eV": 3.09, "spin_orbit_coupling_included": true, "bare_ionisation_energy_eV": 8.59, "bare_electron_affinity_eV": 4.48}, "fit": "1 cell of Nb₂O₅(100) on 1 of CaPdF₆(01-12), with [010] along [2-1-10], in 28.9 Å² and 82 atoms; the film is strained by +3.9% and +2.9% in the plane and −2.3% along its normal", "values": {"valence_offset_eV": 1.63, "conduction_offset_eV": 1.3, "work_of_separation_J_per_m2": 0.94, "shortest_distance_across_A": 2.18, "interface_dipole_eV": -0.25, "alignment": "staggered (type II), with the lower conduction edge in CaPdF₆ and the higher valence edge in Nb₂O₅"}, "standard_errors": {}, "definitions": {"valence_offset_eV": "The film's valence edge less the substrate's.", "conduction_offset_eV": "The film's conduction edge less the substrate's.", "work_of_separation_J_per_m2": "The energy to part the interface into two relaxed slabs, with the film still strained.", "shortest_distance_across_A": "The shortest distance between an atom of the substrate and one of the film.", "interface_dipole_eV": "How far joining raises the film's levels against the substrate's, from where a common vacuum level puts them."}, "search": ["the learned potential PET-MAD, with D3's dispersion, relaxed 32 placings, and has a work of separation of 0.96 J/m² for this one", "CaPdF₆ ends, before relaxing and in one cell of its face, in F, F₂ at 1.0 Å, CaPd at 1.7 Å, F₂ at 2.3 Å", "Nb₂O₅ ends, before relaxing and in one cell of its face, in O₂, Nb₂ at 0.8 Å, O₂ at 1.2 Å, O₂ at 2.5 Å"], "other_endings": [], "bonding": "shortest distance across 2.18 Å (Nb–F, the film's atom first); contacts within 1.17 times their covalent radii and 0.7 Å of both atoms' shortest: Nb–F 6.9 per nm² at 2.18–2.44 Å, O–Ca 3.5 per nm² at 2.37 Å", "structure": {"cell_A": [[5.058, 0.0, 0.0], [0.0, 5.704, 0.0], [0.0, 0.0, 50.4]], "symbols": "F F F Ca Pd F F F F F F Ca Pd F F F F F F Ca Pd F F F F F F Ca Pd F F F F F F Ca Pd F F F O O Nb Nb O O O O O O Nb Nb O O O O Nb Nb O O O O O O Nb Nb O O O O Nb Nb O O O O O O Nb Nb O O", "substrate_atoms": 40, "positions_from_the_learned_potential_A": [[3.43, 5.68, 6.96], [1.04, 0.58, 7.97], [1.86, 3.66, 7.95], [0.09, 2.44, 8.72], [2.58, 5.33, 8.59], [3.28, 1.29, 9.23], [4.11, 4.36, 9.2], [1.73, 4.96, 10.31], [0.89, 2.14, 10.75], [3.53, 2.76, 11.74], [4.37, 0.16, 11.79], [2.53, 4.68, 12.42], [0.0, 1.83, 12.42], [0.69, 3.51, 13.03], [1.54, 0.91, 13.08], [4.2, 1.52, 14.1], [3.38, 4.38, 14.49], [0.99, 4.99, 15.52], [1.84, 2.39, 15.57], [0.0, 1.22, 16.18], [2.53, 4.07, 16.18], [3.22, 0.04, 16.79], [4.07, 3.15, 16.84], [1.67, 3.76, 17.86], [0.86, 0.92, 18.26], [3.51, 1.53, 19.28], [4.37, 4.64, 19.33], [2.54, 3.45, 19.88], [0.01, 0.61, 19.93], [0.67, 2.32, 20.51], [1.54, 5.36, 20.56], [4.25, 0.29, 21.65], [3.15, 3.54, 22.19], [0.7, 3.58, 23.23], [1.77, 1.13, 22.65], [5.01, 5.59, 23.76], [2.31, 2.65, 23.64], [2.88, 4.26, 24.69], [3.91, 1.74, 24.06], [1.41, 1.53, 24.99], [4.74, 5.45, 43.44], [4.61, 2.6, 43.43], [0.78, 3.8, 42.75], [3.51, 0.95, 42.76], [2.14, 2.53, 42.83], [2.15, 5.39, 42.83], [4.02, 1.03, 40.94], [0.28, 3.89, 40.94], [2.43, 2.94, 39.59], [1.88, 0.09, 39.6], [3.42, 1.51, 39.19], [0.89, 4.37, 39.19], [4.35, 5.23, 38.45], [5.01, 2.38, 38.45], [2.49, 1.26, 37.36], [1.82, 4.11, 37.36], [3.4, 4.98, 36.6], [0.9, 2.13, 36.6], [4.42, 3.57, 36.22], [4.94, 0.72, 36.21], [1.58, 2.68, 34.89], [2.73, 5.53, 34.89], [4.94, 4.63, 33.57], [4.42, 1.77, 33.58], [0.9, 3.21, 33.18], [3.4, 0.36, 33.18], [1.82, 1.23, 32.42], [2.49, 4.09, 32.43], [5.01, 2.97, 31.35], [4.34, 0.11, 31.35], [0.88, 0.98, 30.57], [3.42, 3.85, 30.56], [1.88, 5.26, 30.2], [2.41, 2.42, 30.19], [4.02, 4.36, 28.83], [0.23, 1.44, 28.87], [2.14, 0.08, 27.15], [2.04, 2.99, 27.17], [3.46, 4.51, 27.01], [0.79, 1.67, 27.05], [4.5, 2.8, 26.5], [4.73, 5.63, 26.21]], "relaxed_positions_A": [[3.43, 5.68, 6.96], [1.04, 0.58, 7.97], [1.86, 3.66, 7.95], [0.09, 2.44, 8.72], [2.58, 5.33, 8.59], [3.28, 1.29, 9.23], [4.11, 4.36, 9.2], [1.73, 4.96, 10.31], [0.89, 2.14, 10.75], [3.53, 2.76, 11.74], [4.37, 0.16, 11.79], [2.53, 4.68, 12.42], [0.0, 1.83, 12.42], [0.69, 3.51, 13.03], [1.54, 0.91, 13.08], [4.2, 1.52, 14.1], [3.38, 4.38, 14.49], [0.99, 4.99, 15.52], [1.84, 2.39, 15.57], [0.0, 1.22, 16.18], [2.53, 4.07, 16.18], [3.22, 0.04, 16.79], [4.07, 3.15, 16.84], [1.67, 3.76, 17.86], [0.86, 0.92, 18.26], [3.51, 1.53, 19.28], [4.37, 4.64, 19.33], [2.54, 3.45, 19.92], [0.0, 0.61, 19.94], [0.66, 2.32, 20.49], [1.55, 5.37, 20.54], [4.26, 0.3, 21.65], [3.15, 3.53, 22.15], [0.69, 3.6, 23.2], [1.74, 1.14, 22.63], [5.04, 5.6, 23.85], [2.3, 2.66, 23.62], [2.88, 4.26, 24.66], [3.9, 1.75, 24.02], [1.41, 1.56, 24.97], [4.73, 5.47, 43.42], [4.6, 2.62, 43.41], [0.78, 3.82, 42.73], [3.5, 0.97, 42.73], [2.13, 2.55, 42.81], [2.15, 5.41, 42.8], [4.01, 1.05, 40.92], [0.28, 3.9, 40.92], [2.42, 2.96, 39.57], [1.87, 0.11, 39.57], [3.41, 1.53, 39.17], [0.88, 4.38, 39.17], [4.34, 5.25, 38.43], [5.01, 2.4, 38.43], [2.48, 1.27, 37.34], [1.81, 4.13, 37.34], [3.39, 5.0, 36.58], [0.9, 2.15, 36.58], [4.42, 3.59, 36.19], [4.94, 0.74, 36.19], [1.57, 2.7, 34.87], [2.72, 5.55, 34.87], [4.94, 4.64, 33.55], [4.42, 1.79, 33.55], [0.89, 3.23, 33.16], [3.4, 0.38, 33.16], [1.82, 1.25, 32.4], [2.48, 4.1, 32.4], [5.0, 2.98, 31.31], [4.34, 0.12, 31.32], [0.87, 1.0, 30.56], [3.41, 3.86, 30.55], [1.87, 5.27, 30.18], [2.4, 2.43, 30.16], [4.03, 4.38, 28.82], [0.21, 1.46, 28.85], [2.15, 0.11, 27.13], [2.05, 3.01, 27.17], [3.45, 4.51, 27.02], [0.78, 1.69, 27.05], [4.52, 2.82, 26.45], [4.73, 5.64, 26.19]], "largest_force_eV_per_A": 0.078}, "notes_on_the_results": {"warnings": ["The slab of Nb₂O₅ carries a field, by which its levels are put 0.31 eV higher at the interface than in its middle. The values are less sure for that."]}, "run_times": ["structure search with the learned potential PET-MAD and D3 (82 atoms): 198 s on 16 vCPUs (Intel Xeon).", "r²SCAN+rVV10 potentials and edges of a bulk crystal in our DFT code, 2 runs (8 to 14 atoms): 8 to 11 s each on 16 vCPUs (Intel Xeon).", "HSE06 band edges of a bulk crystal in our DFT code, 2 runs (8 to 14 atoms): 19 to 24 s each on 16 vCPUs (AMD EPYC, Intel Xeon).", "r²SCAN+rVV10 relaxation of a slab in our DFT code, 3 runs (40 to 82 atoms): 60 to 280 s each on 16 vCPUs (AMD EPYC, Intel Xeon).", "r²SCAN+rVV10 single point of a slab in our DFT code, 3 runs (40 to 82 atoms): 17 to 64 s each on 16 vCPUs (AMD EPYC)."]}